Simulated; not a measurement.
{"series": "Adsorption of AlMe3 on AlN(10-10)", "what_changes": "how the surface is ended", "about": "These values are gathered from the members' own records, and the series may have further members that aren't given here. A pair of members is compared in the methods that have both. The methods disagree on it if two put it in opposite orders, each by more than any stated margin, and it's otherwise too close to tell if one is within that margin. Signs are counted likewise. A percentage is null where the mean size is within the margin. Agreement between methods doesn't show that they're right.", "quantities": [{"quantity": "adsorption energy, in eV", "methods_and_checks": ["Plane-wave PAW DFT, with one adsorbate in a periodic slab's cell. A learned potential proposed the poses, r²SCAN+rVV10 relaxed the best, and the other functionals took its lowest structure, which they relaxed again on metals and left as it was elsewhere, so another form may be lower in them. Each value is for the lowest structure found in which the adsorbate stays whole, counted from the clean slab and the free adsorbate, and is negative for binding. A member that reacted in every start, or in effect in its lowest structure, is missing. Reactions weren't searched for and no barrier was calculated, so a member with no remark on a lower product may be only metastable too. Members can also differ in their cell, as each one's coverage shows, and unlike surfaces in their slab's thickness and in how fully they're ended."], "members": [{"member": "bare AlN(10-10)", "note": "1.1 per nm²; Al bonded to the surface's N at 1.89 Å; counted from the monomer, though its vapour can be largely dimers; the search also met a lower product of a reaction, at -3.50 eV in r²SCAN+rVV10; its class is unchecked against measurements", "r²SCAN+rVV10": -3.02, "rev-vdW-DF2": -2.71, "RPBE-D3": -2.7, "HSE06-D3": -3.25, "ωB97M-V": -3.05}, {"member": "AlN(10-10), with one F on each top Al and one H on each top N", "note": "1.1 per nm²; Al bonded to the surface's F at 2.02 Å; counted from the monomer, though its vapour can be largely dimers; its class is unchecked against measurements", "r²SCAN+rVV10": -0.96, "rev-vdW-DF2": -0.75, "RPBE-D3": -0.73, "HSE06-D3": -0.99, "ωB97M-V": -0.96}, {"member": "AlN(10-10), with one NH₂ on each top Al and one H on each top N", "note": "1.1 per nm²; Al bonded to the surface's N at 2.04 Å; counted from the monomer, though its vapour can be largely dimers; its class is unchecked against measurements", "r²SCAN+rVV10": -1.46, "rev-vdW-DF2": -1.23, "RPBE-D3": -1.32, "HSE06-D3": -1.53, "ωB97M-V": -1.46}, {"member": "AlN(10-10), with one OH on each top Al and one H on each top N", "note": "1.1 per nm²; Al bonded to the surface's O at 1.91 Å; counted from a metastable form of the clean slab; counted from the monomer, though its vapour can be largely dimers; its class is unchecked against measurements", "r²SCAN+rVV10": -1.45, "rev-vdW-DF2": -1.22, "RPBE-D3": -1.15, "HSE06-D3": -1.5, "ωB97M-V": -1.4}], "agreement": {"margin": 0.05, "all methods": {"on_each_member's_sign": {"agree": 4, "disagree": 0}, "on_each_pair's_order": {"agree": 5, "disagree": 0, "too_close_to_tell": 1}}, "rev-vdW-DF2 against r²SCAN+rVV10": {"on_each_member's_sign": {"agree": 4, "disagree": 0}, "on_each_pair's_order": {"agree": 5, "disagree": 0, "too_close_to_tell": 1}, "mean_difference": 0.245, "mean_absolute_difference_as_percent_of_the_mean_size": 14.2, "mean_absolute_difference_in_changes_between_members_as_percent_of_their_mean_size": 4.8}, "RPBE-D3 against r²SCAN+rVV10": {"on_each_member's_sign": {"agree": 4, "disagree": 0}, "on_each_pair's_order": {"agree": 5, "disagree": 0, "too_close_to_tell": 1}, "mean_difference": 0.247, "mean_absolute_difference_as_percent_of_the_mean_size": 14.4, "mean_absolute_difference_in_changes_between_members_as_percent_of_their_mean_size": 9.9}, "HSE06-D3 against r²SCAN+rVV10": {"on_each_member's_sign": {"agree": 4, "disagree": 0}, "on_each_pair's_order": {"agree": 5, "disagree": 0, "too_close_to_tell": 1}, "mean_difference": -0.095, "mean_absolute_difference_as_percent_of_the_mean_size": 5.5, "mean_absolute_difference_in_changes_between_members_as_percent_of_their_mean_size": 10.0}, "ωB97M-V against r²SCAN+rVV10": {"on_each_member's_sign": {"agree": 4, "disagree": 0}, "on_each_pair's_order": {"agree": 5, "disagree": 0, "too_close_to_tell": 1}, "mean_difference": 0.005, "mean_absolute_difference_as_percent_of_the_mean_size": 1.2, "mean_absolute_difference_in_changes_between_members_as_percent_of_their_mean_size": 3.9}}}]}